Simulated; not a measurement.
{"formula": "Sr2AuGa7", "space_group": "P4mm", "property": "plasma frequency and Fermi velocity", "method": {"name": "r²SCAN", "program": "The DFT code and BoltzTraP2 26.3.1", "known_error": "In our tests on 28 metals, its plasma frequencies missed the measured ones by 13% in the median and were mostly too high, most of all in the magnets Fe and FeSn, at 1.7 and 2.6 times the measured."}, "notes": ["BoltzTraP2 interpolated the bands from 4301 irreducible k-points. The sums over the Fermi surface are at 300 K, without spin–orbit coupling. The plasma frequency is Drude's, unscreened. All electrons are taken to have one mean free path λ, which isn't calculated. Correlations that make electrons heavier are left out."], "values": {"plasma_frequency_eV": 4.74, "rms_fermi_velocity_1e5_m_per_s": 7.65, "resistivity_times_mean_free_path_1e-16_ohm_m2": 17.9, "lowest_plasma_frequency_eV": 3.39, "highest_plasma_frequency_eV": 5.29, "resistivity_times_mean_free_path_along_best_axis_1e-16_ohm_m2": 14.6, "resistivity_times_mean_free_path_along_worst_axis_1e-16_ohm_m2": 32.6}, "structure": {"cell": {"a": 4.364, "c": 11.019}, "sites": [["Sr", "1a", 0, 0, 0], ["Sr", "1b", 0.5, 0.5, 0.5017], ["Au", "1a", 0, 0, 0.3814], ["Ga", "1a", 0, 0, 0.6148], ["Ga", "1b", 0.5, 0.5, 0.113], ["Ga", "1b", 0.5, 0.5, 0.8831], ["Ga", "2c", 0.5, 0, 0.2485], ["Ga", "2c", 0.5, 0, 0.7507]], "relaxed_in": "r²SCAN", "starting_structure": "a guess, made by putting other elements into another crystal's structure, and relaxing or resizing it with learned potentials"}, "ground_state": {"method": "r²SCAN", "program": "dft", "energy_above_hull_meV_per_atom": 1, "magnetic_order": "none"}, "notes_on_the_results": {"notes": ["The plasma frequency is 5.29 eV in the ab plane and 3.39 along c, with a root mean square of 4.74. On their own k-mesh, these sums have 0.31 states per eV and atom at the Fermi level.", "The resistivity times λ is 14.6 × 10⁻¹⁶ Ω m² in the ab plane and 32.6 along c, with a harmonic mean of 17.9."]}, "run_times": {"this_property": ["r²SCAN single point with band energies (10 atoms, 256 k-points, bands at 50 k-points): 38 s on 4 vCPUs (AMD EPYC).", "r²SCAN single point with band energies, 11 runs (10 atoms, 256 k-points): from 18 s (bands at 252 k-points) to 91 s (bands at 2,151 k-points) on 16 vCPUs (AMD EPYC), summing to 8.4 min.", "BoltzTraP2, band interpolation and Boltzmann transport, 5 runs (10 atoms, 5 bands): from 5 s (50 irreducible k-points) to 30 s (1,632 irreducible k-points) on 4 vCPUs (AMD EPYC), summing to 66 s.", "BoltzTraP2, band interpolation and Boltzmann transport (10 atoms, 5 bands, 4,301 irreducible k-points): 91 s on 32 vCPUs (AMD EPYC).", "Together these used 3.2 vCPU-hours."]}}